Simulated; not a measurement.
{"formula": "CmClF2", "space_group": "Cmcm", "property": "effective masses", "method": {"name": "r²SCAN without spin–orbit coupling or phonons, as the bare bands' conductivity masses, averaged over each edge's carriers at 300 K", "program": "The DFT code and BoltzTraP2 26.3.1"}, "notes": ["A carrier's mass is the harmonic mean over directions.", "The distance to the next band is the least at one k-point, among the states within 0.1 eV of the edge.", "A density-of-states mass is that of one band with both spins which would hold as many carriers.", "The moments are held in their order, which a real crystal may have lost at 300 K. Another order, even of nearly the same energy, can halve or double a heavy mass.", "In reality an actinide's 5f bands are much changed by spin–orbit coupling and by correlation, which are left out, so the figures for any edge that is made of them are only a rough guide.", "Coordinates of k are in the reciprocal axes of the conventional cell.", "The remaining notes are on the crystal's structure and ground state.", "Nearly all the compounds of Cm from which the hull is built are copies of like elements' compounds, so a missing competing phase is likelier than usual.", "The gap of a halide in r²SCAN is typically 25 to 35% too narrow, by our tests.", "With spin–orbit coupling a gap in r²SCAN is usually too narrow, so it needn't be nearer the real one than the gap without.", "r²SCAN can choose the wrong magnetic order, or give one to a crystal that really has none."], "caution": "Some of these results are doubtful; see the notes after them.", "structure": {"cell": {"a": 3.893, "b": 10, "c": 7.082}, "sites": [["Cm", "4c", 0, 0.237, 0.25], ["Cl", "4c", 0, 0.9525, 0.25], ["F", "8f", 0, 0.3213, 0.566]], "relaxed_in": "r²SCAN", "starting_structure": "a guess, made by putting other elements into another crystal's structure, with its cell estimated from like compounds, by learned potentials and a fit to DFT's volumes"}, "values": {"electron_mass_mₑ": 16, "electron_masses_by_direction_mₑ": {"along b": 7.2, "along c": 37, "along a": 47}, "electron_density_of_states_mass_mₑ": 12, "effective_density_of_conduction_states_at_300_K_per_cm3": 1e+21, "conduction_bottom_at": "Γ", "distance_to_the_next_conduction_band_of_its_spin_eV": 0.0, "distance_to_the_conduction_bottom_of_the_other_spin_eV": 1.34, "hole_mass_mₑ": 4.0, "hole_masses_by_direction_mₑ": {"along c": 1.7, "along a": 9.5, "along b": 20}, "hole_density_of_states_mass_mₑ": 4.8, "effective_density_of_valence_states_at_300_K_per_cm3": 2.7e+20, "valence_top_at": "zone-boundary point k = (0, 1, 0)", "distance_to_the_next_valence_band_of_its_spin_eV": 0.03, "distance_to_the_valence_top_of_the_other_spin_eV": 0.25}, "ground_state": {"method": "r²SCAN", "program": "dft", "energy_above_hull_meV_per_atom": 0, "magnetic_order": "ferromagnetic", "kind_of_order_is_decided_in_this_method": false}, "notes_on_the_results": {"notes": ["HSE06 puts the valence top near k = (0.29, 0, 0), so the holes' masses may differ from these.", "The remaining notes are on the crystal's structure and ground state.", "The magnetic order is undecided, since the lowest states are too close to rank with confidence.", "The gap depends on the order: in r²SCAN and on the same k-points, another state, with opposed spins and no net moment, has a gap that is 0.14 eV wider."], "on_the_method": {"known_error": "We have no test on magnets or on bands as narrow as its electrons' and holes', whose masses depend strongly on the functional, and whose real carriers often hop as small polarons."}}, "run_times": {"this_property": ["r²SCAN single point with band energies, 5 runs (8 atoms, 288 k-points, spin-polarised): from 10 s (bands at 88 k-points) to 41 s (bands at 320 k-points) on 16 vCPUs, summing to 2.4 min.", "BoltzTraP2, band interpolation and Boltzmann transport (8 atoms, 21 bands, 584 irreducible k-points): 12 s on 4 vCPUs (AMD EPYC).", "Together these used 40 vCPU-minutes."]}}